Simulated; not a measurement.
{"film": "amorphous In–Zn oxide (In:Zn = 1:2)", "defect": "one F in place of an O", "series": "F atoms in place of O in amorphous In–Zn oxide (In:Zn = 1:2), from site to site", "method": "Plane-wave PAW DFT in our DFT code, at the one k-point (¼, ¼, ¼) and at the film's own fixed lattice. r²SCAN found the structures, with the middle of a smooth cutoff at 330 eV in the searches and then at 540 eV. HSE06, DD-PBE0 and HISS are single points at those structures, at 510 eV. DD-PBE0 has 1/ε∞ = 0.249 of exact exchange, by the film's calculated ε∞, and HISS is a double range-separated hybrid. An even number of electrons was relaxed without spin, and then tested for a lower magnetic state in r²SCAN, but not in the hybrids. \"HSE06, relaxed\" is no single point, but has each structure converged again in HSE06. At each charge DFT relaxed starting structures about the site. Where a first round of those gave a form of the wanted sort, with an even number of electrons, a learned potential proposed more. The lowest form of that sort was taken, which needn't be the lowest in the cell. Where hops were searched, it then settled, step by step, into any lower minimum that it reaches with its charge kept, either over less than 0.2 eV or, if that minimum is no hop away, by a way no higher than its lowest hop. The film wasn't annealed about it. At +1 it's the ion F⁻ at the chosen O's site, or within 2.5 Å of it. At −1, r²SCAN searched for a form that traps two further electrons on metals, of which one lies within 4.2 Å of that site or of the ion. Where there is none, or the level (+1/−1) lies over the conduction edge, it's a shallow donor as far as this search shows, and any such trap is at most metastable. Its starts had the ion at or beside its site, so that form and level are for an ion that has had no time to diffuse away. Parting into a neutral vacancy and a distant ion is often lower, and is estimated apart, where both were calculated. That adds the vacancy's formation energy to that of the added ion that is its cell's lowest in r²SCAN, with no interaction or barrier. Charge 0 wasn't searched, since all three traps of one electron that we tested gave it to the band in a larger cell. A hop moves the defect by over 1.5 Å, or changes which anions are bonded to each other. It keeps its charge all the way, and in r²SCAN has a barrier back of at least 0.15 eV. Ways on which the charge leaves for a band weren't aimed at, and don't count. A move of under 2.5 Å counts only if the ion both loses a metal and gains one. Changing places with an O was hardly searched. A hop may only cross the void that it's in, and leaving that can take several times as much, so the lowest doesn't show how mobile it is. Its hops were aimed at places between the film's atoms. Most leave its own site vacant, though an O may move in. Those by way of a second vacancy, which may be far lower, weren't searched. A hop's barrier is r²SCAN's highest saddle over the start, with no zero-point energy or correction for images. Where it has several, those within 0.1 eV of that one were tested too, and some lower ones, as where its prefactor is large. Its rate adds the waiting time over any of them that lengthens the wait by a quarter or more in some method. An untested one may still be the slowest. A rate is along that one way, and counts no time in any minimum but the start. A hop's end may fall further. A single hop may be undone, so these aren't the activation energies of diffusion. Climbing-image nudged elastic bands (NEBs) ran towards the likeliest neighbouring minima. A saddle was sought at each hump, and any that converged was relaxed down both sides, until saddles, or NEBs with no hump, joined the two ends, or a few rounds had run. The lowest hops found are given, with each sort of end in turn. Rates are from harmonic transition-state theory with quantum modes and no thermal expansion, times Skodje and Truhlar's tunnelling factor for a parabolic barrier. A prefactor is one saddle's rate divided by exp(−barrier/kT), so it includes the zero-point energy, which the barrier leaves out. Every method's rate has r²SCAN's prefactor, in which any other mode within 15 cm⁻¹ of zero counts as 15. The modes are the whole cell's, at the lower cutoff. Structures and charges are r²SCAN's. A way that was still unjoined after a few rounds of NEBs was dropped, unless those put it under every joined hop, in which case more were run. In, Ga and Zn count as bonded to O, F or N within 2.65, 2.35 and 2.5 Å, and to Cl within 0.35 more. Two anions are bonded within 2.1 Å, or 2.3 with Cl. A metal's count of O leaves out an added O₂. Its bond to O is broken or made if it passes that length by 0.15 Å on both sides.", "film's_making": "The film is modelled by 7 cubic, periodic and stoichiometric cells of 156 atoms, with no surface and no hydrogen of their own. A learned potential cooled each from a melt, at 10 K/ps from 1,900 to 700 K, at no pressure. 1 more of this film's cells was dropped for beginning to crystallise. r²SCAN relaxed the cells to zero pressure, though a cube keeps a shear stress of about 1 GPa, and aged them: it put a vacancy (neutral, and +2) or a proton at each O, or a hydride beside each metal atom, relaxed, undid that and relaxed again, and kept any form that was over 0.04 eV lower with no O–O or metal–metal bond. A wider search can still find lower ones. A sputtered or ALD film isn't made so, and its structure may differ.", "known_errors": "At 14 sites of seven such defects in two compositions, r²SCAN's search was repeated with about twice the starts and paths. Two, of F and Cl in an O's place, found lower starts and hadn't ended. Of the others' 14 lowest barriers, eight stayed within 0.05 eV, and six fell, by 3 to 23%, so a lower hop is often missed. Converged again in cells four times as large, in r²SCAN at the lower cutoff, 13 barriers moved by 0.06 eV (root mean square; 4% of their mean), and one of them by about 20%. Another, which moves 26 atoms, didn't converge there. At the same structures, 94 r²SCAN barriers, none of them O₂'s, differed in VASP by 0.05 eV (root mean square; 4% of their mean), and the oxide ion's by 9%. Against the RPA at the same structures, 131 barriers of F, Cl, N₂ and the oxide ion differed by 8% in r²SCAN, 4% in HSE06, 5% in DD-PBE0 and 14% in HISS (root mean squares, over their mean of 1.3 eV). These defects' prefactors weren't tested, and nor was the harmonic approximation.", "lab_check": "We know of no measured barrier or rate that is surely this defect's, so these values are unchecked.", "cell": {"atoms": "In24 Zn48 O84", "side_Å": 12.53, "film's_density_g/cm³": 6.17}, "site": "cell 2, site 115 (In3Zn), an O that was chosen at random, apart from its cell's others", "charges": [{"charge": "+1", "start": {"it_is": "a fluoride ion", "its_anions": [{"atom": "F", "its_metals_(and_how_many_O_each_has)": "Zn at 2.02 Å (3 O), In at 2.20 Å (5 O)", "Bader_charge_e": -0.81}]}, "search": "18 relaxations at neighbouring places, 22 NEBs and 23 saddles, some of which may be the same", "hops": [{"hop": "F moves to another place", "its_move_Å": 3.25, "its_metals": {"kept": "Zn", "lost": "In", "gained": "Zn2"}, "from_its_site_at_the_start_and_the_end_Å": [0.5, 3.4], "an_O_ends_within_1_Å_of_where_it_was": false, "saddles_on_the_way": 3, "film's_change": {"furthest_move": "F by 3.25 Å", "move_over_0.5_Å": "1 F, 2 Zn, 4 O and 1 In", "bonds_broken": "1 In–O and 2 Zn–O", "bonds_made": "2 In–O and 5 Zn–O"}, "saddle": {"its_unstable_mode_moves_most": "F", "its_anions": [{"atom": "F", "its_metals_(and_how_many_O_each_has)": "Zn at 2.14 Å (4 O), Zn at 2.17 Å (5 O), In at 2.42 Å (4 O)", "Bader_charge_e": -0.8}], "atoms_within_3.5_Å_of_the_moving_F_xyz": "F 0.00 0.00 0.00; Zn 2.08 0.12 0.52; Zn 0.92 -1.11 -1.63; In -1.45 -1.86 0.53; Zn -0.39 1.23 -2.20; O -1.14 -1.70 -1.56; O 1.90 -1.76 0.27; O -1.40 2.24 -1.00; O 1.80 2.11 0.63; O -2.62 -0.25 1.26; Zn -2.69 1.40 0.13; O 2.79 0.14 -1.62; O 1.12 2.60 -1.91; O 0.76 0.19 -3.34", "imaginary_wavenumber_cm⁻¹": 71}, "end": {"it_is": "a fluoride ion", "its_anions": [{"atom": "F", "its_metals_(and_how_many_O_each_has)": "Zn at 1.93 Å (3 O), Zn at 1.99 Å (3 O), Zn at 2.16 Å (4 O)", "Bader_charge_e": -0.78}]}, "end_over_the_start_eV": {"r²SCAN": 1.56, "HSE06": 1.58, "DD-PBE0": 1.59, "HISS": 1.66, "HSE06, relaxed": 1.58}, "barrier_eV": {"r²SCAN": 1.89, "HSE06": 1.9, "DD-PBE0": 1.9, "HISS": 2.05}, "barrier's_range_across_methods": {"eV": 0.16, "percent_of_their_mean": 8}, "zero-point_change_eV": -0.04, "rates": {"100 °C": {"prefactor_THz": 37.0, "log10_of_the_rate_per_second": {"r²SCAN": -12.0, "HSE06": -12.0, "DD-PBE0": -12.1, "HISS": -14.1}, "range_in_decades": 2.1}, "250 °C": {"prefactor_THz": 34.0, "log10_of_the_rate_per_second": {"r²SCAN": -4.7, "HSE06": -4.7, "DD-PBE0": -4.8, "HISS": -6.2}, "range_in_decades": 1.5}, "400 °C": {"prefactor_THz": 33.0, "log10_of_the_rate_per_second": {"r²SCAN": -0.6, "HSE06": -0.7, "DD-PBE0": -0.7, "HISS": -1.8}, "range_in_decades": 1.2}}, "notes": ["At the saddle, relaxing in HSE06 led to another structure, with a move of 0.6 Å, so that has no value."]}], "barriers_of_the_other_hops_that_were_found,_in_r²SCAN_at_the_lower_cutoff_eV": [1.91, 1.97, 2.53, 2.87, 3.14]}], "note_on_the_runs": "A run of rough relaxations has up to four, with the time of all and the steps of the longest.", "run_times": ["rough r²SCAN relaxations of a search, in our DFT code, 5 runs (156 atoms): 463 to 1,580 s each on 4 vCPUs (Intel Xeon).", "rough r²SCAN bands, with their saddles and descents, in our DFT code, 22 runs (156 atoms): 129 to 6,339 s each on 4 vCPUs (AMD EPYC, Intel Xeon).", "r²SCAN saddle search and single point, in our DFT code (156 atoms): 297 s on 8 vCPUs (Intel Xeon).", "single points in HSE06, DD-PBE0, HISS, with the search for lower states, in our DFT code, 2 runs (156 atoms): 39 to 60 s each on one H100.", "HSE06 saddle search and single point, in our DFT code (156 atoms): 41 s on one H100.", "r²SCAN relaxation and single point, in our DFT code (156 atoms): 408 s on 8 vCPUs (Intel Xeon).", "HSE06 relaxation and single point, in our DFT code (156 atoms): 28 s on one H100.", "the whole cell's rough r²SCAN force constants, by finite differences, in our DFT code, 2 runs (156 atoms): 171 to 195 s each on one H100."]}